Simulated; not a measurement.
{"series": "Thermal ALD from TiBr4 and AlI3 and then H2", "what_changes": "the film or its face", "about": "These values are gathered from the members' own records, and the series may have further members that aren't given here. A pair of members is compared in the methods that have both. The methods disagree on it if two put it in opposite orders, each by more than any stated margin, and it's otherwise too close to tell if one is within that margin. Signs are counted likewise. A percentage is null where the mean size is within the margin. Agreement between methods doesn't show that they're right.", "quantities": [{"quantity": "the width of the film's window of self-limited growth up to 400 °C, in K (25 for each temperature in it)", "methods_and_checks": ["Our own mean-field simulations of thermal ALD on one face of the film, every 25 °C from 50 to 650 °C, with rate constants from plane-wave DFT: rev-vdW-DF2's structures and vibrations, and each functional's single points. Doses are 10 Pa of the precursor for 2 s and 100 Pa of each co-reactant for 10 s. optB88-vdW is close kin to rev-vdW-DF2, and RPBE has no dispersion, which can give a molecule a false barrier to landing. The model has only the film's own surface and buries free carbon only where a quantity says so, so it can miss the decomposition that ends a real window. It assumes that by-products never return, so that an uphill cycle can run, that a dose of Si or B limits itself, and that just one layer of a compound film can react in a cycle, and mixes freely. It also assumes that H and a co-reactant's own species don't crowd the precursor's, though in DFT's layers they do. Many windows rest on that, so a note gives rev-vdW-DF2's value with shared crowding where it differs. Each cycle has its own list of steps, whose choice can change a carbon-bearing precursor's growth hundreds of times, and decide whether there is any. A full layer can jam, since a step's products need their whole size in it, which can give a false lack of growth. Growth can be very sensitive to those sizes: making one residue 7% smaller cut one cycle's a hundredfold, and giving fragments that differ only in H their own sizes, in place of one, moved some onsets by over 200 K, in several functionals alike. Growth counts as the film's where it's near its composition, the precursor doesn't go on depositing with its residues, and no one foreign solid stays favoured, with over one atom a nm² of its foreign elements on the face, through all the doses (in unlimited growth, the precursor's) of the last cycle, or of most of the last ones where they swing. One usually is after some dose, so a real film may be impure. Growth doesn't count as self-limited where a longer dose of the precursor, or of a co-reactant with Al or Zn, was found to raise the deposit steeply, to several layers. All four functionals put every checked deposition from a halide, a carbonyl or RuO4 too far uphill, by about half of its enthalpy's mean size, so a lack of growth, or etching, may be false even where they agree. This model missed our pass mark against published processes (70% of each outcome right, and temperatures within 50 K, better than guessing their median and 75% in order). So did an earlier version, whose cases guided its changes. It ran at its own doses, on flat faces, and is fitted to no case, but wasn't built blind to any. Growth counted, self-limited or not, at any temperature that the paper tried, unless one foreign solid stayed favoured. The figures are rev-vdW-DF2's. Its new cases are too few for a pass. Of 6 processes that grew the metal, it grew it in 3, but all of those are just old cases with one more dose. In 6 that grew an oxide or a nitride, it grew no metal, but nothing else either. For 7 precursors, its temperatures of decomposition were a mean 219 K from the published ones (42% of the absolute temperature; +162 K with its sign), or 120 K (23%; +40 K) if their carbon can become graphite, against 85 K for guessing their median. Many of the published ones are only upper bounds, and one is disputed. On the old cases, which are no test of the changes, it grew the metal in 19 of the 24 that did (RPBE in 4, and rev-vdW-DF2 in 2 if every adsorbate crowds every other), and wrongly in 3 of the 11 that didn't. It was off by 78 K (16%; +58 K) in 18 lowest reported temperatures of growth, against 47 K for guessing, and by 267 K (50%; +255 K) in 8 of decomposition, or 126 K (24%; +37 K) with graphite, against 86 K. Temperatures outside 50 to 650 °C count as those ends, and without graphite 9 of the 15 precursors didn't decompose below 650 °C. Most of the processes that grew the metal burn the ligands of Ru, Rh or Ir, and none confirms the model's growth from a chloride, or of a silicide or an aluminide. The model also missed our pass mark on published processes for Co, Cu, Ni, Pt, W and four nitrides, with no silicide or aluminide among them. They were listed beforehand, but the model was then changed after runs on closely related cycles, and a few weren't calculated. In rev-vdW-DF2 it grew the metal in 13 of 15 that did (7 if every adsorbate crowds every other, and 4 in RPBE), though two of those were only a Cu precursor's own decomposition. The count stayed at 13 until more of nitrogen's steps were added, which made it 14, but that came after these results had been seen, so the gain is no test. It grew the metal in just 2 of 12 more that had been set aside as poorer tests. It grew a conducting nitride in 2 of 10 that did, and only from 450 °C. Of 28 that gave an oxide, another nitride or nothing, it wrongly grew the conductor in 11 (4 with that crowding), and nothing in 14. With O₂ or O₃ as the only co-reactant, all 12 processes of Co, Cu, Ni and W really gave oxides, but it gave the metal in 7. It was off by a mean 122 K (23% of the absolute temperature; +89 K with its sign) in 11 lowest reported temperatures of growth, most of all on the nitrides, against 79 K for guessing their median. In 11 temperatures of decomposition, many only bounds and none on Cu or Ni, it was off by 264 K (51%; +264 K), or 135 K (26%; +84 K) with graphite, against 66 K. Those figures count as 650 °C the 2 that didn't grow below that, and the 7 that didn't decompose (1 with graphite)."], "members": [{"member": "Al₃Ti(110)", "note": "TiBr3 leaves as fast as its vapour pressure in the model allows at 175 °C in rev-vdW-DF2; 200 to 275 °C in r²SCAN+rVV10; 200 to 250 °C in optB88-vdW. That rate is an upper bound, and the pressure can be several powers of ten off, so any etching, onset or end of growth there is unsure. In rev-vdW-DF2 at 300 to 400 °C a dose converts or removes nearly all of the main solid in the one layer within reach, so with a deeper reach it might go on.", "rev-vdW-DF2": 0.0, "r²SCAN+rVV10": 0.0, "optB88-vdW": 0.0, "RPBE": 0.0}, {"member": "γ-TiAl(110)", "note": "TiBr3 leaves as fast as its vapour pressure in the model allows at 200 to 275 °C in r²SCAN+rVV10; 200 to 250 °C in optB88-vdW. That rate is an upper bound, and the pressure can be several powers of ten off, so any etching, onset or end of growth there is unsure. In rev-vdW-DF2 at 300 to 400 °C a dose converts or removes nearly all of the main solid in the one layer within reach, so with a deeper reach it might go on. Near or below the simulated amounts of I*, DFT's layers rebuild the face or react, so their saturation is unsure, and a real face may go on reacting.", "rev-vdW-DF2": 0.0, "r²SCAN+rVV10": 0.0, "optB88-vdW": 0.0, "RPBE": 0.0}], "agreement": {"margin": 25.0, "all methods but RPBE": {"on_each_member's_sign": {"agree": 0, "disagree": 0, "too_close_to_tell": 2}, "on_each_pair's_order": {"agree": 0, "disagree": 0, "too_close_to_tell": 1}}, "all methods": {"on_each_member's_sign": {"agree": 0, "disagree": 0, "too_close_to_tell": 2}, "on_each_pair's_order": {"agree": 0, "disagree": 0, "too_close_to_tell": 1}}, "r²SCAN+rVV10 against rev-vdW-DF2": {"on_each_member's_sign": {"agree": 0, "disagree": 0, "too_close_to_tell": 2}, "on_each_pair's_order": {"agree": 0, "disagree": 0, "too_close_to_tell": 1}, "mean_difference": 0.0, "mean_absolute_difference_as_percent_of_the_mean_size": null, "mean_absolute_difference_in_changes_between_members_as_percent_of_their_mean_size": null}, "optB88-vdW against rev-vdW-DF2": {"on_each_member's_sign": {"agree": 0, "disagree": 0, "too_close_to_tell": 2}, "on_each_pair's_order": {"agree": 0, "disagree": 0, "too_close_to_tell": 1}, "mean_difference": 0.0, "mean_absolute_difference_as_percent_of_the_mean_size": null, "mean_absolute_difference_in_changes_between_members_as_percent_of_their_mean_size": null}, "RPBE against rev-vdW-DF2": {"on_each_member's_sign": {"agree": 0, "disagree": 0, "too_close_to_tell": 2}, "on_each_pair's_order": {"agree": 0, "disagree": 0, "too_close_to_tell": 1}, "mean_difference": 0.0, "mean_absolute_difference_as_percent_of_the_mean_size": null, "mean_absolute_difference_in_changes_between_members_as_percent_of_their_mean_size": null}}}]}